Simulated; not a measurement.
{"series": "added HX (10.1 per nm², or 18 for each (1×1) cell of the unreconstructed face), on bare bixbyite In₂O₃(111)", "what_changes": "the halogen X", "about": "These values are gathered from the members' own records, and the series may have further members that aren't given here. A pair of members is compared in the methods that have both. The methods disagree on it if two put it in opposite orders, each by more than any stated margin, and it's otherwise too close to tell if one is within that margin. Signs are counted likewise. A percentage is null where the mean size is within the margin. Agreement between methods doesn't show that they're right.", "quantities": [{"quantity": "the mean energy of HX(g) → HX(surface, split or whole), in eV", "methods_and_checks": ["r²SCAN+rVV10, on the lowest structures that a search on learned potentials and DFT's relaxations found. A mean or a change counts from the starting surface. RPBE, rev-vdW-DF2 and HSE06 are single points on the r²SCAN+rVV10 structures and lattice, and of those only rev-vdW-DF2 has dispersion. The cell keeps the untreated lattice, so a modified layer can be strained. Energies have no zero-point, thermal or spin–orbit terms, and none is a barrier. These values haven't been checked against measurements."], "members": [{"member": "F", "note": "Back bonds broken in the cell: 13. Added atoms that lie beneath a neighbour, other than H on N, O or a halogen: 1. Still whole: 1 of the 18 HF. Formed, and still on the surface: 6 H₂O (5 bonded to an atom of the surface).", "r²SCAN+rVV10": -1.42, "RPBE": -0.71, "rev-vdW-DF2": -1.13, "HSE06": -1.11}, {"member": "Cl", "note": "Back bonds broken in the cell: 15. Added atoms that lie beneath a neighbour, other than H on N, O or a halogen: 3. Atoms other than H, N, O, S and halogens that lie over 1.2 Å from the starting places that they best match: 3 In (up to 4.9 Å; 3 lifted by over 1.5 Å, and at most 4.0). Still whole: 0 of the 18 HCl. Formed, and still on the surface: 1 H₃O⁺.", "r²SCAN+rVV10": -1.38, "RPBE": -0.81, "rev-vdW-DF2": -1.21, "HSE06": -1.18}, {"member": "Br", "note": "Back bonds broken in the cell: 15. Added atoms that lie beneath a neighbour, other than H on N, O or a halogen: 2. Atoms other than H, N, O, S and halogens that lie over 1.2 Å from the starting places that they best match: 3 In (up to 5.5 Å; 3 lifted by over 1.5 Å, and at most 4.3). Still whole: 0 of the 18 HBr. Formed, and still on the surface: 1 H₃O⁺.", "r²SCAN+rVV10": -1.52, "RPBE": -0.89, "rev-vdW-DF2": -1.33, "HSE06": -1.29}], "agreement": {"margin": 0.03, "all methods": {"on_each_member's_sign": {"agree": 3, "disagree": 0}, "on_each_pair's_order": {"agree": 2, "disagree": 1}}, "RPBE against r²SCAN+rVV10": {"on_each_member's_sign": {"agree": 3, "disagree": 0}, "on_each_pair's_order": {"agree": 2, "disagree": 1}, "mean_difference": 0.637, "mean_absolute_difference_as_percent_of_the_mean_size": 44.2, "mean_absolute_difference_in_changes_between_members_as_percent_of_their_mean_size": 100.0}, "rev-vdW-DF2 against r²SCAN+rVV10": {"on_each_member's_sign": {"agree": 3, "disagree": 0}, "on_each_pair's_order": {"agree": 2, "disagree": 1}, "mean_difference": 0.217, "mean_absolute_difference_as_percent_of_the_mean_size": 15.0, "mean_absolute_difference_in_changes_between_members_as_percent_of_their_mean_size": 85.7}, "HSE06 against r²SCAN+rVV10": {"on_each_member's_sign": {"agree": 3, "disagree": 0}, "on_each_pair's_order": {"agree": 2, "disagree": 1}, "mean_difference": 0.247, "mean_absolute_difference_as_percent_of_the_mean_size": 17.1, "mean_absolute_difference_in_changes_between_members_as_percent_of_their_mean_size": 78.6}}}, {"quantity": "the rise of the vacuum level over the slab's inside, in eV", "methods_and_checks": ["r²SCAN+rVV10, on the lowest structures that a search on learned potentials and DFT's relaxations found. A mean or a change counts from the starting surface. RPBE, rev-vdW-DF2 and HSE06 are single points on the r²SCAN+rVV10 structures and lattice, and of those only rev-vdW-DF2 has dispersion. The cell keeps the untreated lattice, so a modified layer can be strained. Energies have no zero-point, thermal or spin–orbit terms, and none is a barrier. These values haven't been checked against measurements. A rebuilt layer's shift of levels depends on the structure that its search ended in, which all the methods share. In 76 such layers a second search moved it by a mean 22% (0.24 eV) in r²SCAN+rVV10, and by up to 2 eV, with a change of sign. It moved 78 plain overlayers' shifts by a mean 4%, and seven of those by 0.05 to 0.5 eV."], "members": [{"member": "F", "r²SCAN+rVV10": 0.52, "RPBE": 0.57, "rev-vdW-DF2": 0.48, "HSE06": 0.63}, {"member": "Cl", "r²SCAN+rVV10": 1.94, "RPBE": 1.96, "rev-vdW-DF2": 1.75, "HSE06": 2.08}, {"member": "Br", "r²SCAN+rVV10": 1.67, "RPBE": 1.65, "rev-vdW-DF2": 1.43, "HSE06": 1.79}], "agreement": {"margin": 0.03, "all methods": {"on_each_member's_sign": {"agree": 3, "disagree": 0}, "on_each_pair's_order": {"agree": 3, "disagree": 0}}, "RPBE against r²SCAN+rVV10": {"on_each_member's_sign": {"agree": 3, "disagree": 0}, "on_each_pair's_order": {"agree": 3, "disagree": 0}, "mean_difference": 0.0167, "mean_absolute_difference_as_percent_of_the_mean_size": 2.2, "mean_absolute_difference_in_changes_between_members_as_percent_of_their_mean_size": 4.9}, "rev-vdW-DF2 against r²SCAN+rVV10": {"on_each_member's_sign": {"agree": 3, "disagree": 0}, "on_each_pair's_order": {"agree": 3, "disagree": 0}, "mean_difference": -0.157, "mean_absolute_difference_as_percent_of_the_mean_size": 11.4, "mean_absolute_difference_in_changes_between_members_as_percent_of_their_mean_size": 14.1}, "HSE06 against r²SCAN+rVV10": {"on_each_member's_sign": {"agree": 3, "disagree": 0}, "on_each_pair's_order": {"agree": 3, "disagree": 0}, "mean_difference": 0.123, "mean_absolute_difference_as_percent_of_the_mean_size": 9.0, "mean_absolute_difference_in_changes_between_members_as_percent_of_their_mean_size": 2.1}}}, {"quantity": "the energy to take off InX₃(g), in eV", "methods_and_checks": ["r²SCAN+rVV10. Each value is one local removal from the lowest structure that a search found, with ligands from within 5 Å. What stays behind was only relaxed, so a value is an upper bound, and can jump by several eV between members with the atom that was within reach and how well its hole heals. All the methods share those structures, so their agreement doesn't make such a jump a trend in etching. None has been checked against a measurement. RPBE, rev-vdW-DF2 and HSE06 are single points on the r²SCAN+rVV10 structures and lattice, and of those only rev-vdW-DF2 has dispersion. The cell keeps the untreated lattice, so a modified layer can be strained. Energies have no zero-point, thermal or spin–orbit terms, and none is a barrier."], "members": [{"member": "F", "note": "Bonds cut: 4 In–O and 6 In–F. It had 3 of its 3 ligands, but by the net change it left 1 of those behind, and took 1 from other atoms.", "r²SCAN+rVV10": 4.48, "RPBE": 1.19, "rev-vdW-DF2": 3.23, "HSE06": 3.01}, {"member": "Cl", "note": "Bonds cut: 1 In–Cl. It had 3 of its 3 ligands already.", "r²SCAN+rVV10": 1.41, "RPBE": 0.2, "rev-vdW-DF2": 1.25, "HSE06": 0.68}, {"member": "Br", "note": "Bonds cut: 1 In–Br. It had 3 of its 3 ligands already.", "r²SCAN+rVV10": 1.29, "RPBE": -0.06, "rev-vdW-DF2": 1.11, "HSE06": 0.48}], "agreement": {"margin": 0.03, "all methods": {"on_each_member's_sign": {"agree": 2, "disagree": 1}, "on_each_pair's_order": {"agree": 3, "disagree": 0}}, "RPBE against r²SCAN+rVV10": {"on_each_member's_sign": {"agree": 2, "disagree": 1}, "on_each_pair's_order": {"agree": 3, "disagree": 0}, "mean_difference": -1.95, "mean_absolute_difference_as_percent_of_the_mean_size": 81.5, "mean_absolute_difference_in_changes_between_members_as_percent_of_their_mean_size": 65.2}, "rev-vdW-DF2 against r²SCAN+rVV10": {"on_each_member's_sign": {"agree": 3, "disagree": 0}, "on_each_pair's_order": {"agree": 3, "disagree": 0}, "mean_difference": -0.53, "mean_absolute_difference_as_percent_of_the_mean_size": 22.1, "mean_absolute_difference_in_changes_between_members_as_percent_of_their_mean_size": 34.2}, "HSE06 against r²SCAN+rVV10": {"on_each_member's_sign": {"agree": 3, "disagree": 0}, "on_each_pair's_order": {"agree": 3, "disagree": 0}, "mean_difference": -1.0, "mean_absolute_difference_as_percent_of_the_mean_size": 41.9, "mean_absolute_difference_in_changes_between_members_as_percent_of_their_mean_size": 23.2}}}, {"quantity": "the energy to take off H₂O(g), in eV", "methods_and_checks": ["r²SCAN+rVV10. Each value is one local removal from the lowest structure that a search found, with ligands from within 5 Å. What stays behind was only relaxed, so a value is an upper bound, and can jump by several eV between members with the atom that was within reach and how well its hole heals. All the methods share those structures, so their agreement doesn't make such a jump a trend in etching. None has been checked against a measurement. RPBE, rev-vdW-DF2 and HSE06 are single points on the r²SCAN+rVV10 structures and lattice, and of those only rev-vdW-DF2 has dispersion. The cell keeps the untreated lattice, so a modified layer can be strained. Energies have no zero-point, thermal or spin–orbit terms, and none is a barrier."], "members": [{"member": "F", "note": "Bonds cut: none. It had 2 of its 2 ligands already.", "r²SCAN+rVV10": 0.98, "RPBE": 0.55, "rev-vdW-DF2": 0.91, "HSE06": 0.78}, {"member": "Cl", "note": "Bonds cut: 1 O–H. It had 2 of its 2 ligands already. With the rest in its lowest known form it would be 0.63 eV in r²SCAN+rVV10.", "r²SCAN+rVV10": 1.27, "RPBE": 0.74, "rev-vdW-DF2": 1.16, "HSE06": 0.96}, {"member": "Br", "note": "Bonds cut: 1 O–H. It had 2 of its 2 ligands already.", "r²SCAN+rVV10": 1.22, "RPBE": 0.64, "rev-vdW-DF2": 1.07, "HSE06": 0.96}], "agreement": {"margin": 0.03, "all methods": {"on_each_member's_sign": {"agree": 3, "disagree": 0}, "on_each_pair's_order": {"agree": 2, "disagree": 0, "too_close_to_tell": 1}}, "RPBE against r²SCAN+rVV10": {"on_each_member's_sign": {"agree": 3, "disagree": 0}, "on_each_pair's_order": {"agree": 3, "disagree": 0}, "mean_difference": -0.513, "mean_absolute_difference_as_percent_of_the_mean_size": 44.4, "mean_absolute_difference_in_changes_between_members_as_percent_of_their_mean_size": 51.7}, "rev-vdW-DF2 against r²SCAN+rVV10": {"on_each_member's_sign": {"agree": 3, "disagree": 0}, "on_each_pair's_order": {"agree": 3, "disagree": 0}, "mean_difference": -0.11, "mean_absolute_difference_as_percent_of_the_mean_size": 9.5, "mean_absolute_difference_in_changes_between_members_as_percent_of_their_mean_size": 27.6}, "HSE06 against r²SCAN+rVV10": {"on_each_member's_sign": {"agree": 3, "disagree": 0}, "on_each_pair's_order": {"agree": 2, "disagree": 0, "too_close_to_tell": 1}, "mean_difference": -0.257, "mean_absolute_difference_as_percent_of_the_mean_size": 22.2, "mean_absolute_difference_in_changes_between_members_as_percent_of_their_mean_size": 37.9}}}]}